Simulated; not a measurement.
{"material": "I4₁/amd TiO₂(112) on P-1 HfZrO₄(001) [baddeleyite (001)]", "family": "junctions of semiconductors and insulators", "design": {"substrate": "HfZrO4", "film": "TiO2 I4_1/amd", "fit": 1}, "method": "One abrupt interface between two stoichiometric slabs in vacuum, at 0 K, with the film strained to the substrate. Indices are on the axes of each space group's standard setting. Each crystal was relaxed beforehand in r²SCAN+rVV10 in VASP. The learned potential PET-MAD ranked its faces and endings, and with D3 chose the arrangement, and but for magnetic metals and some other magnets set the film's thinning and inner displacements and each slab's far face, which DFT holds as they are. r²SCAN+rVV10 in our DFT code (PAW, 480 eV, dipole correction) relaxed up to 6 Å on each side of the interface, and the same atoms of each slab alone, for up to three pairs of endings. The values are those of the pair with the highest work of separation less the cost of its two cuts, which is the potential's less what the bare slabs gain in DFT. Band edges are those of the unstrained bulk crystals in HSE06, plus any spin–orbit shift from r²SCAN in VASP, lined up by the atoms' potentials in each slab's middle, and followed to the interface along any field there.", "check_against_measurements": {"summary": "The valence offsets were compared with published measurements on 103 pairs, whatever face was measured, and the conduction offsets on 40, many of them derived from measured gaps. They were 0.91 and 0.93 eV off (root mean square). Half of the valence offsets were within 0.38 eV, but 19 missed by over 1 eV, and the worst by 3.9 eV. Sorted afterwards, those with a face that is said to be made neutral by a partly filled plane, or with a warning of a field, did no better than predicting no change, and those with a gap of over 6 eV were about 1.2 eV off. The work and the dipole are unchecked. About a fifth of the library was added after this comparison: most of its magnets, ordered alloys and semimetals, every crystal of over 24 atoms, and those with Pr, Nd or a noble gas.", "properties": {"valence offset": {"bar": "missed, with a mean error in a change of 0.92 eV, against a bar of 0.35 and 1.76 for predicting no change", "least_change_taken_as_resolved": "0.95 eV"}, "conduction offset": {"bar": "missed, with a mean error in a change of 0.70 eV, against a bar of 0.35 and 1.42 for predicting no change", "least_change_taken_as_resolved": "0.95 eV"}}}, "known_limit": "Our DFT code often warns that a k-mesh, which is shifted off Γ, lacks the crystal's symmetry. For 107 bulk crystals with that warning, the HSE06 gaps were within 0.1 eV of VASP's. Its effect on the slabs is untested.", "warnings": ["HfZrO₄ is a small ordered cell, which stands for a crystal whose mixed atoms are usually disordered. Its gap and band edges may differ from a random one's by a few tenths of an eV.", "Nothing tests how far the two crystals would react in time, or whether this interface could be grown. Other faces, endings or oxygen contents can give very different values."], "caution": "Some of these results are doubtful; see the notes after them.", "substrate": {"formula": "HfZrO4", "space_group": "P-1", "lattice_lengths_A": [5.118, 5.194, 5.295], "face": "(001)", "cells_in_the_ending": 1, "outer_planes_before_relaxing": "O, ZrO at 0.8 Å, HfO at 1.6 Å, O₂ at 2.5 Å (the cut goes through a plane of O₂, and leaves it partly filled, with O)", "on_the_relaxed_bare_face": "each element's outermost atom lies at a depth of 0.0 Å for O, 0.9 Å for Zr and 1.2 Å for Hf", "hse06_gap_eV": 5.37, "r2scan_rvv10_gap_without_spin_orbit_coupling_eV": 4.29, "spin_orbit_coupling_included": true, "bare_ionisation_energy_eV": 8.3, "bare_electron_affinity_eV": 2.93}, "film": {"formula": "TiO2", "space_group": "I4_1/amd", "lattice_lengths_A": [3.785, 3.785, 9.516], "face": "(112)", "cells_in_the_ending": 1, "outer_planes_before_relaxing": "O₂, Ti₂ at 1.0 Å, O₂ at 1.9 Å, O₂ at 2.3 Å", "on_the_relaxed_bare_face": "each element's outermost atom lies at a depth of 0.0 Å for O and 1.0 Å for Ti", "note": "The lattice lengths are the unstrained crystal's, and the bare levels the strained film's.", "hse06_gap_eV": 3.59, "r2scan_rvv10_gap_without_spin_orbit_coupling_eV": 2.48, "spin_orbit_coupling_included": false, "bare_ionisation_energy_eV": 8.66, "bare_electron_affinity_eV": 5.07}, "fit": "1 cell of TiO₂(112) on 1 of HfZrO₄(001), with [1-10] along [100], in 26.6 Å² and 96 atoms; the film is strained by −4.4% and −4.9% in the plane and +5.3% along its normal", "values": {"valence_offset_eV": 0.03, "conduction_offset_eV": -1.74, "work_of_separation_J_per_m2": 2.33, "shortest_distance_across_A": 1.92, "interface_dipole_eV": 0.4, "alignment": "between types I and II, as the two valence edges are nearly level"}, "standard_errors": {"work_of_separation_J_per_m2": 0.03, "valence_offset_eV": 0.11, "conduction_offset_eV": 0.11, "interface_dipole_eV": 0.14}, "definitions": {"valence_offset_eV": "The film's valence edge less the substrate's.", "conduction_offset_eV": "The film's conduction edge less the substrate's.", "work_of_separation_J_per_m2": "The energy to part the interface into two relaxed slabs, with the film still strained.", "shortest_distance_across_A": "The shortest distance between an atom of the substrate and one of the film.", "interface_dipole_eV": "How far joining raises the film's levels against the substrate's, from where a common vacuum level puts them.", "standard_errors": "Rough allowances for tied endings, a field in a slab, charge in r²SCAN's bands or a semimetal's gap on the k-mesh. They aren't statistical, and leave out the method's own error."}, "search": ["the learned potential PET-MAD, with D3's dispersion, relaxed 32 placings of 2 pairs of endings, and has a work of separation of 2.40 J/m² for this one", "HfZrO₄ ends, before relaxing and in one cell of its face, in O, ZrO at 0.8 Å, HfO at 1.6 Å, O₂ at 2.5 Å (the cut goes through a plane of O₂, and leaves it partly filled, with O)", "TiO₂ ends, before relaxing and in one cell of its face, in O₂, Ti₂ at 1.0 Å, O₂ at 1.9 Å, O₂ at 2.3 Å", "HfZrO₄'s indices are on its ordered cell's axes, and its (001) is the (001) face of its parent baddeleyite"], "other_endings": ["in the same DFT with HfZrO₄ ending in O, HfO at 0.8 Å, ZrO at 1.5 Å, O₂ at 2.5 Å (the cut goes through a plane of O₂, and leaves it partly filled, with O), which ranks 0.00 J/m² behind: valence offset −0.18 eV, conduction offset −1.96 eV, dipole +0.13 eV and work of separation 2.38 J/m², with a bare ionisation energy of 8.36 eV for HfZrO₄ and Ti–O nearest across (its joined cell's furthest atom, of O, moved 0.71 Å)", "another pair of endings ties with the first, in this ranking or in the potential's alone, so its values could have come first"], "bonding": "shortest distance across 1.92 Å (Ti–O, the film's atom first); contacts within 1.17 times their covalent radii and 0.7 Å of both atoms' shortest: Ti–O 7.5 per nm² at 1.92–1.99 Å, O–Zr 7.5 per nm² at 2.13–2.29 Å, O–Hf 3.8 per nm² at 2.31 Å", "structure": {"cell_A": [[5.118, 0.0, 0.0], [0.012, 5.194, 0.0], [0.0, 0.0, 53.76]], "symbols": "O O Zr Hf O O O O Hf Zr O O O O Zr Hf O O O O Hf Zr O O O O Zr Hf O O O O Hf Zr O O O O Zr Hf O O O O Hf Zr O O O O Ti Ti O O O O Ti Ti O O O O Ti Ti O O O O Ti Ti O O O O Ti Ti O O O O Ti Ti O O O O Ti Ti O O O O Ti Ti O O", "substrate_atoms": 48, "positions_from_the_learned_potential_A": [[2.81, 3.72, 6.85], [5.11, 1.07, 7.19], [1.57, 5.01, 7.74], [3.94, 2.48, 8.02], [0.36, 3.68, 8.51], [2.36, 1.36, 8.91], [2.75, 4.0, 9.42], [4.69, 1.72, 9.95], [1.27, 2.86, 10.33], [3.51, 0.26, 10.71], [0.07, 4.31, 11.07], [1.92, 1.36, 11.67], [2.39, 3.86, 11.98], [4.22, 0.89, 12.67], [0.84, 5.0, 12.94], [3.05, 2.41, 13.37], [4.78, 3.48, 13.65], [1.48, 1.3, 14.35], [1.98, 3.94, 14.56], [3.81, 1.76, 15.27], [0.41, 2.83, 15.55], [2.62, 0.24, 15.97], [4.36, 4.34, 16.25], [1.04, 1.37, 16.96], [1.56, 3.86, 17.18], [3.35, 0.88, 17.89], [5.09, 4.99, 18.16], [2.19, 2.4, 18.59], [3.91, 3.47, 18.87], [0.62, 1.28, 19.57], [1.12, 3.93, 19.79], [2.94, 1.75, 20.49], [4.67, 2.82, 20.77], [1.76, 0.23, 21.2], [3.5, 4.33, 21.47], [0.21, 1.37, 22.17], [0.69, 3.88, 22.44], [2.57, 0.98, 23.02], [4.21, 4.98, 23.42], [1.34, 2.38, 23.82], [2.93, 3.65, 24.33], [4.96, 1.25, 24.74], [0.2, 3.85, 25.09], [2.24, 1.52, 25.56], [3.77, 2.8, 26.14], [0.98, 0.17, 26.34], [2.33, 3.82, 27.18], [4.35, 1.15, 27.21], [2.37, 3.73, 46.91], [3.55, 1.13, 46.91], [2.4, 2.24, 45.9], [3.52, 4.84, 45.91], [3.55, 3.04, 44.82], [2.37, 0.44, 44.82], [4.98, 5.02, 44.6], [0.95, 2.43, 44.6], [4.84, 3.43, 43.49], [1.08, 0.83, 43.5], [0.98, 4.36, 42.46], [4.93, 1.76, 42.46], [2.36, 1.16, 42.09], [3.55, 3.76, 42.09], [2.22, 4.72, 41.05], [3.7, 2.12, 41.06], [3.51, 0.48, 40.01], [2.4, 3.07, 40.01], [4.96, 2.41, 39.65], [0.96, 5.01, 39.65], [4.77, 0.77, 38.6], [1.14, 3.37, 38.6], [0.95, 1.73, 37.55], [4.96, 4.32, 37.56], [2.4, 3.66, 37.2], [3.51, 1.07, 37.19], [2.21, 2.02, 36.14], [3.71, 4.61, 36.15], [3.52, 2.97, 35.09], [2.39, 0.37, 35.1], [4.96, 4.91, 34.74], [0.96, 2.31, 34.74], [4.77, 3.27, 33.68], [1.14, 0.67, 33.69], [1.0, 4.2, 32.69], [4.92, 1.61, 32.67], [2.36, 1.0, 32.24], [3.53, 3.59, 32.26], [2.18, 4.52, 31.23], [3.72, 1.96, 31.22], [3.35, 0.36, 30.09], [2.62, 2.99, 30.06], [5.11, 2.06, 29.92], [0.81, 4.57, 29.98], [4.79, 0.46, 28.96], [1.32, 2.98, 28.67], [1.48, 1.25, 28.13], [4.99, 3.94, 27.74]], "relaxed_positions_A": [[2.81, 3.72, 6.85], [5.11, 1.07, 7.19], [1.57, 5.01, 7.74], [3.94, 2.48, 8.02], [0.36, 3.68, 8.51], [2.36, 1.36, 8.91], [2.75, 4.0, 9.42], [4.69, 1.72, 9.95], [1.27, 2.86, 10.33], [3.51, 0.26, 10.71], [0.07, 4.31, 11.07], [1.92, 1.36, 11.67], [2.39, 3.86, 11.98], [4.22, 0.89, 12.67], [0.84, 5.0, 12.94], [3.05, 2.41, 13.37], [4.78, 3.48, 13.65], [1.48, 1.3, 14.35], [1.98, 3.94, 14.56], [3.81, 1.76, 15.27], [0.41, 2.83, 15.55], [2.62, 0.24, 15.97], [4.36, 4.34, 16.25], [1.04, 1.37, 16.96], [1.56, 3.86, 17.18], [3.35, 0.88, 17.89], [5.09, 4.99, 18.16], [2.19, 2.4, 18.59], [3.91, 3.47, 18.87], [0.62, 1.28, 19.57], [1.12, 3.93, 19.79], [2.94, 1.75, 20.49], [4.67, 2.82, 20.77], [1.76, 0.23, 21.2], [3.5, 4.33, 21.47], [0.2, 1.37, 22.18], [0.69, 3.88, 22.44], [2.57, 0.98, 23.02], [4.22, 4.99, 23.41], [1.34, 2.38, 23.82], [2.92, 3.66, 24.33], [4.96, 1.25, 24.75], [0.2, 3.85, 25.08], [2.24, 1.52, 25.56], [3.77, 2.8, 26.13], [0.98, 0.17, 26.35], [2.33, 3.8, 27.18], [4.34, 1.15, 27.21], [2.37, 3.74, 46.92], [3.55, 1.15, 46.92], [2.4, 2.26, 45.91], [3.53, 4.85, 45.91], [3.55, 3.05, 44.82], [2.37, 0.45, 44.83], [4.98, 5.03, 44.6], [0.95, 2.44, 44.6], [4.84, 3.45, 43.5], [1.08, 0.84, 43.5], [0.99, 4.38, 42.46], [4.93, 1.77, 42.46], [2.36, 1.18, 42.1], [3.55, 3.78, 42.1], [2.22, 4.73, 41.06], [3.7, 2.13, 41.06], [3.51, 0.49, 40.01], [2.4, 3.08, 40.02], [4.96, 2.43, 39.66], [0.96, 5.02, 39.65], [4.77, 0.79, 38.6], [1.15, 3.38, 38.61], [0.95, 1.74, 37.55], [4.96, 4.33, 37.56], [2.4, 3.67, 37.2], [3.51, 1.08, 37.2], [2.21, 2.04, 36.14], [3.71, 4.63, 36.15], [3.52, 2.99, 35.1], [2.39, 0.39, 35.1], [4.96, 4.92, 34.74], [0.96, 2.33, 34.74], [4.78, 3.28, 33.69], [1.14, 0.68, 33.69], [1.0, 4.2, 32.69], [4.92, 1.61, 32.67], [2.36, 1.0, 32.24], [3.54, 3.59, 32.26], [2.18, 4.52, 31.23], [3.73, 1.95, 31.22], [3.35, 0.35, 30.1], [2.61, 2.98, 30.06], [5.1, 2.07, 29.91], [0.81, 4.57, 29.97], [4.79, 0.46, 28.95], [1.32, 2.98, 28.68], [1.48, 1.24, 28.12], [4.99, 3.93, 27.73]], "largest_force_eV_per_A": 0.071}, "notes_on_the_results": {"warnings": ["HfZrO₄'s bare levels, and so the dipole, are those of its partly filled plane, and may be far from a real surface's. So may the line-up, where the crystals hardly bond."]}, "run_times": ["structure search with the learned potential PET-MAD and D3 (96 atoms): 189 s on 16 vCPUs (AMD EPYC).", "r²SCAN+rVV10 potentials and edges of a bulk crystal in our DFT code, 2 runs (6 to 12 atoms): 6 to 7 s each on 16 vCPUs (AMD EPYC, Intel Xeon).", "HSE06 band edges of a bulk crystal in our DFT code, 2 runs (6 to 12 atoms): 8 to 9 s each on 16 vCPUs (AMD EPYC).", "r²SCAN+rVV10 relaxation of a slab in our DFT code, 5 runs (48 to 96 atoms): 31 to 257 s each on 16 vCPUs (AMD EPYC, Intel Xeon).", "r²SCAN+rVV10 single point of a slab in our DFT code, 5 runs (48 to 96 atoms): 17 to 88 s each on 16 vCPUs (AMD EPYC)."]}